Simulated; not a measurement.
{"formula": "Sc3Ni3In", "space_group": "Cmcm", "property": "orbital make-up of the electronic states", "method": {"name": "r²SCAN, with Löwdin's projections of the states", "program": "our DFT code", "known_error": "In our tests on 61 crystals, our DFT code and VASP agreed within 0.05 eV on a centre and 1 point on a share nine times in ten, but another choice of orbitals often changes a share by 10 to 60% of itself, and typically moves a centre by 0.1 eV, or by 0.3 for an early metal's d and 0.7 for a metal's p."}, "notes": ["Our DFT code projects the states on free atoms' orbitals, made orthogonal by Löwdin's method, and our own script averages over energy, so counts and shares are approximate.", "A shell's centre is the mean energy of the middle 80% of its filled states, over all its element's atoms, and its marks are the means around their 10% and 90% points. Its count includes its share of the bonds, so a formally empty shell has one too.", "Energies are from the Fermi level, and states are counted down to −12 eV, or −17 for Sc 3d, In 5s and In 5p. A shell may have gaps between its marks, so its centre is a mean and needn't be a level. Weight in a distant band can pull a mark far out, and the centre too.", "Densities of states are of both spins, and are converged to about 5%, except beside narrow peaks and in dips. Those at the Fermi level are averaged over about 0.1 eV, so beside a steep edge they take in its tail.", "The rest of the states lies in shells that aren't named, such as most elements' outer s, or in no orbital, as between the atoms. Most metals' empty p shells aren't projected on, so their neighbours' counts and shares take in part of that weight.", "The d shell of Sc is wide enough to take in part of the neighbours' states, so its weight in the filled states and at the Fermi level can be too high.", "These states are calculated without spin–orbit coupling, which would split In 5p."], "structure": {"cell": {"a": 4.233, "b": 9.114, "c": 12.342}, "sites": [["Sc", "4c", 0, 0.0274, 0.25], ["Sc", "8f", 0, 0.3072, 0.1084], ["Ni", "4c", 0, 0.7476, 0.25], ["Ni", "8f", 0, 0.398, 0.5976], ["In", "4a", 0, 0, 0]], "relaxed_in": "r²SCAN", "starting_structure": "a guess, made by putting other elements into a known structure and scaling its cell"}, "values": {"filled_shells": {"Sc 3d": {"electrons_per_atom": 1.9, "centre_eV": -1.96, "lower_mark_eV": -4.1, "upper_mark_eV": -0.3}, "Ni 3d": {"electrons_per_atom": 8.9, "centre_eV": -2.18, "lower_mark_eV": -3.1, "upper_mark_eV": -1.1}, "In 5s": {"electrons_per_atom": 1.3, "centre_eV": -6.56, "lower_mark_eV": -8.0, "upper_mark_eV": -2.8}, "In 5p": {"electrons_per_atom": 2.8, "centre_eV": -2.92, "lower_mark_eV": -5.1, "upper_mark_eV": -0.6}}, "states_at_the_fermi_level_per_eV_per_atom": 0.61, "mean_states_per_eV_per_atom_in_ranges_from_the_fermi_level": {"−1.5 to 0 eV": 0.77, "−0.3 to 0 eV": 0.53, "0 to 0.3 eV": 0.7, "0 to 1.5 eV": 0.96}, "shares_at_the_fermi_level_percent": {"Sc 3d": 41, "Ni 3d": 31, "In 5p": 11, "the rest": 16}, "states_at_the_fermi_level_per_eV_per_atom_of_its_element": {"Sc 3d": 0.58, "Ni 3d": 0.45, "In 5s": 0.017, "In 5p": 0.47}}, "ground_state": {"method": "r²SCAN", "program": "our DFT code", "energy_above_hull_meV_per_atom": 70, "magnetic_order": "none"}, "notes_on_the_results": {"notes": ["Within 1.5 eV of the Fermi level the density of states, per eV and atom and averaged over about 0.1 eV, is highest (1.35) at the lower end of that range. Within 1.5 eV of the Fermi level it is lowest (0.50) at −0.15 eV."]}, "run_times": {"this_property": ["Our DFT code, r²SCAN single point with density of states (14 atoms, 243 k-points, 1,734-point k-mesh for the density of states): 92 s on 16 vCPUs (Intel Xeon)."]}}